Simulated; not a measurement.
{"series": "Adsorption of OHx on bare tetragonal SrTiO₃(001), SrO-ended", "what_changes": "the number of H", "about": "These values are gathered from the members' own records, and the series may have further members that aren't given here. A pair of members is compared in the methods that have both. The methods disagree on it if two put it in opposite orders, each by more than any stated margin, and it's otherwise too close to tell if one is within that margin. Signs are counted likewise. A percentage is null where the mean size is within the margin. Agreement between methods doesn't show that they're right.", "quantities": [{"quantity": "adsorption energy, in eV", "methods_and_checks": ["Plane-wave PAW DFT, with one adsorbate in a periodic slab's cell. A learned potential proposed the poses, r²SCAN+rVV10 relaxed the best, and the other functionals took its lowest structure, which they relaxed again on metals and left as it was elsewhere, so another form may be lower in them. Each value is for the lowest structure found in which the adsorbate stays whole, counted from the clean slab and the free adsorbate, and is negative for binding. A member that reacted in every start, or in effect in its lowest structure, is missing. Reactions weren't searched for and no barrier was calculated, so a member with no remark on a lower product may be only metastable too. Members can also differ in their cell, as each one's coverage shows, and unlike surfaces in their slab's thickness and in how fully they're ended."], "members": [{"member": "O", "note": "0.8 per nm²; O bonded to the surface's Sr at 2.48 Å; its class is unchecked against measurements", "r²SCAN+rVV10": -2.99, "rev-vdW-DF2": -3.33, "RPBE-D3": -3.02, "HSE06-D3": -2.84, "ωB97M-V": -2.9}, {"member": "OH", "note": "0.8 per nm²; O bonded to the surface's Sr at 2.52 Å; its class is unchecked against measurements", "r²SCAN+rVV10": -1.83, "rev-vdW-DF2": -1.98, "RPBE-D3": -1.86, "HSE06-D3": -1.62, "ωB97M-V": -1.55}, {"member": "H2O", "note": "0.8 per nm²; O bonded to the surface's Sr at 2.71 Å, hydrogen-bonded; the search also met a lower product of a reaction, at -1.47 eV in r²SCAN+rVV10", "r²SCAN+rVV10": -1.13, "rev-vdW-DF2": -1.0, "RPBE-D3": -0.9, "HSE06-D3": -1.11, "ωB97M-V": -0.99}], "agreement": {"margin": 0.05, "all methods": {"on_each_member's_sign": {"agree": 3, "disagree": 0}, "on_each_pair's_order": {"agree": 3, "disagree": 0}}, "rev-vdW-DF2 against r²SCAN+rVV10": {"on_each_member's_sign": {"agree": 3, "disagree": 0}, "on_each_pair's_order": {"agree": 3, "disagree": 0}, "mean_difference": -0.12, "mean_absolute_difference_as_percent_of_the_mean_size": 10.4, "mean_absolute_difference_in_changes_between_members_as_percent_of_their_mean_size": 25.3}, "RPBE-D3 against r²SCAN+rVV10": {"on_each_member's_sign": {"agree": 3, "disagree": 0}, "on_each_pair's_order": {"agree": 3, "disagree": 0}, "mean_difference": 0.0567, "mean_absolute_difference_as_percent_of_the_mean_size": 4.9, "mean_absolute_difference_in_changes_between_members_as_percent_of_their_mean_size": 14.0}, "HSE06-D3 against r²SCAN+rVV10": {"on_each_member's_sign": {"agree": 3, "disagree": 0}, "on_each_pair's_order": {"agree": 3, "disagree": 0}, "mean_difference": 0.127, "mean_absolute_difference_as_percent_of_the_mean_size": 6.4, "mean_absolute_difference_in_changes_between_members_as_percent_of_their_mean_size": 10.2}, "ωB97M-V against r²SCAN+rVV10": {"on_each_member's_sign": {"agree": 3, "disagree": 0}, "on_each_pair's_order": {"agree": 3, "disagree": 0}, "mean_difference": 0.17, "mean_absolute_difference_as_percent_of_the_mean_size": 8.6, "mean_absolute_difference_in_changes_between_members_as_percent_of_their_mean_size": 10.2}}}]}